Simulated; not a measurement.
{"material": "Immm RbO(011) on I4₁/amd HfSiO₄(101)", "family": "junctions of semiconductors and insulators", "design": {"substrate": "HfSiO4", "film": "RbO", "fit": 1}, "method": "One abrupt interface between two stoichiometric slabs in vacuum, at 0 K, with the film strained to the substrate. Indices are on the axes of each space group's standard setting. Each crystal was relaxed beforehand in r²SCAN+rVV10 in VASP. The learned potential PET-MAD ranked its faces and endings, and with D3 chose the arrangement, and but for magnetic metals and some other magnets set the film's thinning and inner displacements and each slab's far face, which DFT holds as they are. r²SCAN+rVV10 in our DFT code (PAW, 480 eV, dipole correction) relaxed up to 6 Å on each side of the interface, and the same atoms of each slab alone, for up to three pairs of endings. The values are those of the pair with the highest work of separation less the cost of its two cuts, which is the potential's less what the bare slabs gain in DFT. Band edges are those of the unstrained bulk crystals in HSE06, plus any spin–orbit shift from r²SCAN in VASP, lined up by the atoms' potentials in each slab's middle, and followed to the interface along any field there.", "check_against_measurements": {"summary": "The valence offsets were compared with published measurements on 103 pairs, whatever face was measured, and the conduction offsets on 40, many of them derived from measured gaps. They were 0.91 and 0.93 eV off (root mean square). Half of the valence offsets were within 0.38 eV, but 19 missed by over 1 eV, and the worst by 3.9 eV. Sorted afterwards, those with a face that is said to be made neutral by a partly filled plane, or with a warning of a field, did no better than predicting no change, and those with a gap of over 6 eV were about 1.2 eV off. The work and the dipole are unchecked. About a fifth of the library was added after this comparison: most of its magnets, ordered alloys and semimetals, every crystal of over 24 atoms, and those with Pr, Nd or a noble gas.", "properties": {"valence offset": {"bar": "missed, with a mean error in a change of 0.92 eV, against a bar of 0.35 and 1.76 for predicting no change", "least_change_taken_as_resolved": "0.95 eV"}, "conduction offset": {"bar": "missed, with a mean error in a change of 0.70 eV, against a bar of 0.35 and 1.42 for predicting no change", "least_change_taken_as_resolved": "0.95 eV"}}}, "known_limit": "Our DFT code often warns that a k-mesh, which is shifted off Γ, lacks the crystal's symmetry. For 107 bulk crystals with that warning, the HSE06 gaps were within 0.1 eV of VASP's. Its effect on the slabs is untested.", "warnings": ["Nothing tests how far the two crystals would react in time, or whether this interface could be grown. Other faces, endings or oxygen contents can give very different values."], "caution": "Some of these results are doubtful; see the notes after them.", "substrate": {"formula": "HfSiO4", "space_group": "I4_1/amd", "lattice_lengths_A": [6.557, 6.557, 5.963], "face": "(101)", "cells_in_the_ending": 1, "outer_planes_before_relaxing": "Hf, O₃ at 0.4 Å, SiO at 1.1 Å, SiO at 2.2 Å", "on_the_relaxed_bare_face": "each element's outermost atom lies at a depth of 0.0 Å for O, 0.2 Å for Hf and 0.8 Å for Si", "hse06_gap_eV": 7.29, "r2scan_rvv10_gap_without_spin_orbit_coupling_eV": 6.06, "spin_orbit_coupling_included": true, "bare_ionisation_energy_eV": 7.26, "bare_electron_affinity_eV": -0.03}, "film": {"formula": "RbO", "space_group": "Immm", "lattice_lengths_A": [4.14, 5.951, 7.025], "face": "(011)", "cells_in_the_ending": 1, "outer_planes_before_relaxing": "Rb, O at 0.5 Å, O at 1.7 Å, Rb at 2.2 Å", "on_the_relaxed_bare_face": "each element's outermost atom lies at a depth of 0.0 Å for Rb and 0.7 Å for O", "note": "The lattice lengths are the unstrained crystal's, and the bare levels the strained film's.", "hse06_gap_eV": 3.5, "r2scan_rvv10_gap_without_spin_orbit_coupling_eV": 2.21, "spin_orbit_coupling_included": true, "bare_ionisation_energy_eV": 2.37, "bare_electron_affinity_eV": -1.13}, "fit": "5 cells of RbO(011) on 3 of HfSiO₄(101), with [01-1] along [10-1], in 87.2 Å² and 260 atoms; the film is strained by −3.7% and −5.0% in the plane and +4.5% along its normal", "values": {"valence_offset_eV": 1.27, "conduction_offset_eV": -2.52, "work_of_separation_J_per_m2": 1.32, "shortest_distance_across_A": 2.06, "interface_dipole_eV": -3.62, "alignment": "straddling (type I), with the lower conduction edge in RbO and the higher valence edge in RbO"}, "standard_errors": {}, "definitions": {"valence_offset_eV": "The film's valence edge less the substrate's.", "conduction_offset_eV": "The film's conduction edge less the substrate's.", "work_of_separation_J_per_m2": "The energy to part the interface into two relaxed slabs, with the film still strained.", "shortest_distance_across_A": "The shortest distance between an atom of the substrate and one of the film.", "interface_dipole_eV": "How far joining raises the film's levels against the substrate's, from where a common vacuum level puts them."}, "search": ["the learned potential PET-MAD, with D3's dispersion, relaxed 32 placings, and has a work of separation of 1.39 J/m² for this one", "HfSiO₄ ends, before relaxing and in one cell of its face, in Hf, O₃ at 0.4 Å, SiO at 1.1 Å, SiO at 2.2 Å", "RbO ends, before relaxing and in one cell of its face, in Rb, O at 0.5 Å, O at 1.7 Å, Rb at 2.2 Å"], "other_endings": [], "bonding": "shortest distance across 2.06 Å (O–Hf, the film's atom first); contacts within 1.17 times their covalent radii and 0.7 Å of both atoms' shortest: O–Hf 3.4 per nm² at 2.06–2.13 Å, Rb–O 17.2 per nm² at 2.51–3.22 Å, Rb–Si 2.3 per nm² at 3.40–3.41 Å", "structure": {"cell_A": [[7.125, 5.271, 0.0], [-9.412, 5.271, 0.0], [0.0, 0.0, 53.76]], "symbols": "Hf O O O O Si Si O O O O Hf Hf O O O O Si Si O O O O Hf Hf O O O O Si Si O O O O Hf Hf O O O O Si Si O O O O Hf Hf O O O O Si Si O O O O Hf Hf O O O O Si Si O O O O Hf Hf O O O O Si Si O O O O Hf Hf O O O O Si Si O O O O Hf Hf O O O O Si Si O O O O Hf Hf O O O O Si Si O O O O Hf Hf O O O O Si Si O O O O Hf Hf O O O O Si Si O O O O Hf Hf O O O O Si Si O O O O Hf Hf O O O O Si Si O O O O Hf Hf O O O O Si Si O O O O Hf Rb O O Rb Rb O O Rb Rb O O Rb Rb O O Rb Rb O O Rb Rb O O Rb Rb O O Rb Rb O O Rb Rb O O Rb Rb O O Rb Rb O O Rb Rb O O Rb Rb O O Rb Rb O O Rb Rb O O Rb Rb O O Rb Rb O O Rb Rb O O Rb Rb O O Rb Rb O O Rb", "substrate_atoms": 180, "positions_from_the_learned_potential_A": [[0.6, 8.6, 7.18], [-7.89, 4.77, 7.01], [1.58, 6.87, 7.01], [-1.02, 7.4, 7.47], [-4.96, 4.49, 7.83], [-3.62, 5.48, 7.75], [-0.95, 7.46, 9.05], [0.39, 8.45, 9.19], [-3.5, 5.57, 9.43], [-2.21, 8.04, 9.86], [-0.76, 6.08, 9.86], [-5.21, 4.31, 10.15], [-2.51, 6.3, 11.22], [1.57, 7.81, 11.57], [-7.0, 4.49, 11.57], [-4.25, 5.02, 11.83], [-1.04, 7.39, 12.32], [0.26, 8.35, 12.34], [-4.11, 5.12, 13.45], [-2.8, 6.08, 13.46], [0.4, 8.45, 13.96], [0.1, 5.66, 14.24], [-2.35, 8.98, 14.24], [-1.35, 7.16, 14.55], [-5.72, 3.93, 15.65], [-1.66, 5.42, 15.96], [-3.1, 7.37, 15.96], [-0.35, 7.9, 16.24], [-4.27, 5.0, 16.73], [-2.96, 5.96, 16.75], [-0.21, 8.0, 17.86], [-6.03, 3.7, 17.88], [-2.82, 6.07, 18.37], [-1.51, 8.55, 18.65], [-0.07, 6.6, 18.65], [-4.58, 4.77, 18.96], [-1.82, 6.81, 20.06], [-4.88, 3.03, 20.37], [-6.33, 4.99, 20.37], [-3.57, 5.51, 20.66], [-0.37, 7.89, 21.15], [-6.19, 3.58, 21.17], [-3.43, 5.62, 22.27], [-2.13, 6.58, 22.29], [-6.06, 3.67, 22.79], [0.77, 6.16, 23.04], [-1.69, 9.47, 23.04], [-0.67, 7.66, 23.39], [-5.06, 4.4, 24.46], [-0.97, 5.92, 24.77], [-2.41, 7.89, 24.8], [0.34, 8.39, 25.16], [-3.6, 5.52, 25.43], [-2.27, 6.47, 25.58], [0.44, 8.46, 26.8], [-5.35, 4.17, 26.86], [-2.15, 6.5, 27.17], [-0.79, 9.16, 27.57], [0.69, 7.07, 27.58], [-3.84, 5.34, 27.57], [-4.91, 8.6, 7.18], [3.13, 4.77, 7.01], [-3.93, 6.87, 7.01], [-6.54, 7.4, 7.47], [6.06, 4.49, 7.83], [-9.13, 5.48, 7.75], [2.95, 2.19, 9.05], [4.29, 3.17, 9.19], [0.4, 0.3, 9.43], [1.69, 2.77, 9.86], [-6.28, 6.08, 9.86], [5.82, 4.31, 10.15], [1.39, 1.03, 11.22], [-3.94, 7.81, 11.57], [4.03, 4.49, 11.57], [6.78, 5.02, 11.83], [-6.55, 7.39, 12.32], [4.16, 3.08, 12.34], [6.92, 5.12, 13.45], [1.1, 0.81, 13.46], [4.3, 3.18, 13.96], [-5.41, 5.66, 14.24], [1.55, 3.71, 14.24], [2.55, 1.89, 14.55], [5.31, 3.93, 15.65], [-7.17, 5.42, 15.96], [0.8, 2.1, 15.96], [3.55, 2.63, 16.24], [-2.65, 10.27, 16.73], [0.94, 0.69, 16.75], [3.69, 2.73, 17.86], [5.0, 3.7, 17.88], [1.08, 0.8, 18.37], [2.39, 3.28, 18.65], [-5.58, 6.6, 18.65], [6.45, 4.77, 18.96], [2.08, 1.54, 20.06], [-3.27, 8.31, 20.37], [4.7, 4.99, 20.37], [0.33, 0.24, 20.66], [-5.88, 7.89, 21.15], [4.84, 3.58, 21.17], [0.47, 0.35, 22.27], [1.77, 1.31, 22.29], [4.97, 3.68, 22.78], [-4.75, 6.16, 23.04], [2.21, 4.2, 23.04], [3.24, 2.4, 23.38], [5.96, 4.41, 24.46], [-6.48, 5.93, 24.76], [1.48, 2.61, 24.76], [4.26, 3.16, 25.15], [-9.09, 5.5, 25.43], [-7.78, 6.47, 25.53], [4.38, 3.24, 26.78], [5.7, 4.22, 26.88], [-7.68, 6.55, 27.11], [3.13, 3.89, 27.55], [-4.77, 7.13, 27.55], [0.13, 0.1, 27.58], [-1.01, 3.33, 7.18], [-2.38, 4.77, 7.01], [-0.03, 1.6, 7.01], [-2.64, 2.13, 7.47], [0.55, 4.49, 7.83], [1.89, 5.48, 7.75], [-2.56, 2.19, 9.05], [-1.22, 3.17, 9.19], [2.02, 5.57, 9.43], [-3.82, 2.77, 9.86], [4.75, 6.08, 9.86], [0.31, 4.31, 10.15], [3.0, 6.3, 11.22], [-0.04, 2.54, 11.57], [-1.49, 4.49, 11.57], [1.27, 5.02, 11.83], [-2.65, 2.11, 12.32], [-1.35, 3.08, 12.34], [1.41, 5.12, 13.45], [2.71, 6.08, 13.46], [-1.21, 3.18, 13.96], [5.61, 5.66, 14.24], [-3.97, 3.71, 14.24], [-2.96, 1.89, 14.55], [-0.21, 3.93, 15.65], [3.85, 5.42, 15.96], [2.41, 7.37, 15.96], [-1.96, 2.63, 16.24], [1.25, 5.0, 16.73], [2.55, 5.96, 16.75], [-1.82, 2.73, 17.86], [-0.51, 3.7, 17.88], [2.69, 6.07, 18.37], [-3.12, 3.28, 18.65], [-1.68, 1.33, 18.65], [0.94, 4.77, 18.96], [3.69, 6.81, 20.06], [0.63, 3.03, 20.37], [-0.81, 4.99, 20.37], [1.94, 5.51, 20.66], [-1.98, 2.61, 21.15], [-0.68, 3.58, 21.17], [2.08, 5.62, 22.27], [3.38, 6.58, 22.29], [-0.55, 3.67, 22.78], [-0.85, 0.89, 23.04], [-3.3, 4.2, 23.04], [-2.28, 2.39, 23.39], [0.44, 4.41, 24.46], [4.56, 5.93, 24.8], [-4.03, 2.61, 24.77], [-1.29, 3.14, 25.16], [1.95, 5.49, 25.43], [3.24, 6.48, 25.58], [-1.2, 3.21, 26.8], [0.14, 4.2, 26.86], [3.3, 6.58, 27.17], [-2.45, 3.86, 27.58], [-0.89, 1.84, 27.57], [1.7, 5.31, 27.57], [-6.98, 7.03, 46.75], [-4.85, 8.61, 46.06], [0.66, 2.9, 44.96], [2.79, 4.47, 44.31], [0.71, 2.94, 41.99], [2.84, 4.5, 41.34], [-8.18, 6.17, 40.21], [-6.04, 7.72, 39.57], [-8.12, 6.2, 37.24], [-5.98, 7.76, 36.6], [-5.2, 8.37, 35.46], [1.6, 3.62, 34.88], [-4.86, 8.6, 31.72], [2.18, 4.25, 30.67], [1.77, 5.21, 29.63], [2.57, 1.9, 29.38], [0.1, 4.93, 46.75], [2.22, 6.51, 46.06], [-1.68, 6.07, 44.96], [0.45, 7.64, 44.31], [-1.63, 6.11, 41.99], [0.5, 7.67, 41.34], [-1.1, 4.06, 40.21], [1.03, 5.61, 39.57], [-1.05, 4.09, 37.24], [1.09, 5.65, 36.6], [1.87, 6.26, 35.46], [-0.76, 6.8, 34.82], [1.72, 6.21, 32.45], [-1.06, 6.99, 32.08], [-0.11, 7.35, 31.0], [-0.94, 4.88, 29.77], [4.83, 5.98, 46.75], [-0.17, 2.29, 46.06], [3.05, 7.12, 44.96], [-1.94, 3.42, 44.31], [3.1, 7.16, 41.99], [-1.89, 3.45, 41.34], [3.63, 5.12, 40.21], [-1.36, 1.4, 39.57], [3.68, 5.15, 37.24], [-1.3, 1.44, 36.6], [-0.52, 2.05, 35.46], [-3.1, 2.52, 34.82], [-0.28, 2.01, 31.93], [-3.02, 2.22, 32.1], [-2.39, 2.99, 30.99], [4.51, 6.02, 29.48], [-2.24, 8.09, 46.75], [-7.24, 4.4, 46.06], [-4.02, 9.23, 44.96], [-9.02, 5.53, 44.31], [-3.97, 9.27, 41.99], [-8.96, 5.56, 41.34], [-3.44, 7.22, 40.21], [-1.31, 8.78, 39.57], [-3.39, 7.25, 37.24], [-1.25, 8.81, 36.6], [-0.47, 9.43, 35.46], [-3.06, 9.94, 34.81], [-7.53, 4.39, 31.92], [-2.87, 10.1, 30.85], [-9.23, 5.4, 29.72], [-2.29, 7.82, 29.48], [-4.64, 3.87, 46.75], [-2.51, 5.45, 46.06], [-6.41, 5.01, 44.96], [-4.28, 6.58, 44.31], [-6.37, 5.05, 41.99], [-4.23, 6.61, 41.34], [1.29, 8.28, 40.21], [-3.7, 4.56, 39.57], [1.34, 8.31, 37.24], [-3.64, 4.6, 36.6], [-2.86, 5.21, 35.46], [-5.45, 5.71, 34.88], [-2.97, 5.07, 32.45], [-4.8, 5.96, 30.68], [-3.91, 5.43, 29.64], [-5.0, 2.94, 29.77]], "relaxed_positions_A": [[0.6, 8.6, 7.18], [-7.89, 4.77, 7.01], [1.58, 6.87, 7.01], [-1.02, 7.4, 7.47], [-4.96, 4.49, 7.83], [-3.62, 5.48, 7.75], [-0.95, 7.46, 9.05], [0.39, 8.45, 9.19], [-3.5, 5.57, 9.43], [-2.21, 8.04, 9.86], [-0.76, 6.08, 9.86], [-5.21, 4.31, 10.15], [-2.51, 6.3, 11.22], [1.57, 7.81, 11.57], [-7.0, 4.49, 11.57], [-4.25, 5.02, 11.83], [-1.04, 7.39, 12.32], [0.26, 8.35, 12.34], [-4.11, 5.12, 13.45], [-2.8, 6.08, 13.46], [0.4, 8.45, 13.96], [0.1, 5.66, 14.24], [-2.35, 8.98, 14.24], [-1.35, 7.16, 14.55], [-5.72, 3.93, 15.65], [-1.66, 5.42, 15.96], [-3.1, 7.37, 15.96], [-0.35, 7.9, 16.24], [-4.27, 5.0, 16.73], [-2.96, 5.96, 16.75], [-0.21, 8.0, 17.86], [-6.03, 3.7, 17.88], [-2.82, 6.07, 18.37], [-1.51, 8.55, 18.65], [-0.07, 6.6, 18.65], [-4.58, 4.77, 18.96], [-1.82, 6.81, 20.06], [-4.88, 3.03, 20.37], [-6.33, 4.99, 20.37], [-3.57, 5.51, 20.66], [-0.37, 7.89, 21.15], [-6.19, 3.58, 21.17], [-3.43, 5.62, 22.27], [-2.13, 6.58, 22.29], [-6.06, 3.67, 22.79], [0.76, 6.16, 23.05], [-1.69, 9.47, 23.04], [-0.67, 7.66, 23.4], [-5.07, 4.4, 24.46], [-0.98, 5.92, 24.77], [-2.41, 7.89, 24.8], [0.34, 8.39, 25.16], [-3.6, 5.52, 25.43], [-2.27, 6.47, 25.58], [0.43, 8.45, 26.81], [-5.36, 4.16, 26.86], [-2.16, 6.5, 27.18], [-0.8, 9.15, 27.57], [0.69, 7.06, 27.58], [-3.85, 5.34, 27.57], [-4.91, 8.6, 7.18], [3.13, 4.77, 7.01], [-3.93, 6.87, 7.01], [-6.54, 7.4, 7.47], [6.06, 4.49, 7.83], [-9.13, 5.48, 7.75], [2.95, 2.19, 9.05], [4.29, 3.17, 9.19], [0.4, 0.3, 9.43], [1.69, 2.77, 9.86], [-6.28, 6.08, 9.86], [5.82, 4.31, 10.15], [1.39, 1.03, 11.22], [-3.94, 7.81, 11.57], [4.03, 4.49, 11.57], [6.78, 5.02, 11.83], [-6.55, 7.39, 12.32], [4.16, 3.08, 12.34], [6.92, 5.12, 13.45], [1.1, 0.81, 13.46], [4.3, 3.18, 13.96], [-5.41, 5.66, 14.24], [1.55, 3.71, 14.24], [2.55, 1.89, 14.55], [5.31, 3.93, 15.65], [-7.17, 5.42, 15.96], [0.8, 2.1, 15.96], [3.55, 2.63, 16.24], [-2.65, 10.27, 16.73], [0.94, 0.69, 16.75], [3.69, 2.73, 17.86], [5.0, 3.7, 17.88], [1.08, 0.8, 18.37], [2.39, 3.28, 18.65], [-5.58, 6.6, 18.65], [6.45, 4.77, 18.96], [2.08, 1.54, 20.06], [-3.27, 8.31, 20.37], [4.7, 4.99, 20.37], [0.33, 0.24, 20.66], [-5.88, 7.89, 21.15], [4.84, 3.58, 21.17], [0.47, 0.35, 22.27], [1.77, 1.31, 22.29], [4.97, 3.68, 22.78], [-4.75, 6.16, 23.04], [2.21, 4.2, 23.04], [3.24, 2.39, 23.38], [5.97, 4.41, 24.46], [-6.48, 5.92, 24.76], [1.48, 2.61, 24.76], [4.27, 3.15, 25.14], [-9.1, 5.5, 25.44], [-7.79, 6.47, 25.53], [4.38, 3.24, 26.78], [5.71, 4.22, 26.89], [-7.68, 6.55, 27.12], [3.13, 3.89, 27.53], [-4.78, 7.13, 27.53], [0.13, 0.1, 27.6], [-1.01, 3.33, 7.18], [-2.38, 4.77, 7.01], [-0.03, 1.6, 7.01], [-2.64, 2.13, 7.47], [0.55, 4.49, 7.83], [1.89, 5.48, 7.75], [-2.56, 2.19, 9.05], [-1.22, 3.17, 9.19], [2.02, 5.57, 9.43], [-3.82, 2.77, 9.86], [4.75, 6.08, 9.86], [0.31, 4.31, 10.15], [3.0, 6.3, 11.22], [-0.04, 2.54, 11.57], [-1.49, 4.49, 11.57], [1.27, 5.02, 11.83], [-2.65, 2.11, 12.32], [-1.35, 3.08, 12.34], [1.41, 5.12, 13.45], [2.71, 6.08, 13.46], [-1.21, 3.18, 13.96], [5.61, 5.66, 14.24], [-3.97, 3.71, 14.24], [-2.96, 1.89, 14.55], [-0.21, 3.93, 15.65], [3.85, 5.42, 15.96], [2.41, 7.37, 15.96], [-1.96, 2.63, 16.24], [1.25, 5.0, 16.73], [2.55, 5.96, 16.75], [-1.82, 2.73, 17.86], [-0.51, 3.7, 17.88], [2.69, 6.07, 18.37], [-3.12, 3.28, 18.65], [-1.68, 1.33, 18.65], [0.94, 4.77, 18.96], [3.69, 6.81, 20.06], [0.63, 3.03, 20.37], [-0.81, 4.99, 20.37], [1.94, 5.51, 20.66], [-1.98, 2.61, 21.15], [-0.68, 3.58, 21.17], [2.08, 5.62, 22.27], [3.38, 6.58, 22.29], [-0.55, 3.67, 22.79], [-0.85, 0.89, 23.04], [-3.3, 4.2, 23.05], [-2.28, 2.39, 23.4], [0.44, 4.41, 24.46], [4.55, 5.93, 24.8], [-4.04, 2.61, 24.77], [-1.29, 3.14, 25.16], [1.94, 5.48, 25.43], [3.24, 6.48, 25.58], [-1.2, 3.21, 26.8], [0.13, 4.2, 26.86], [3.3, 6.58, 27.18], [-2.46, 3.86, 27.58], [-0.89, 1.83, 27.57], [1.7, 5.3, 27.57], [-6.98, 7.04, 46.64], [-4.86, 8.62, 45.96], [0.65, 2.9, 44.85], [2.78, 4.48, 44.2], [0.7, 2.94, 41.88], [2.84, 4.51, 41.24], [-8.18, 6.17, 40.1], [-6.04, 7.72, 39.46], [-8.13, 6.2, 37.13], [-5.99, 7.76, 36.49], [-5.21, 8.37, 35.35], [1.6, 3.63, 34.76], [-4.85, 8.62, 31.85], [2.35, 4.29, 30.68], [1.77, 5.13, 29.62], [2.58, 1.93, 29.39], [0.09, 4.93, 46.64], [2.22, 6.51, 45.96], [-1.69, 6.07, 44.85], [0.44, 7.64, 44.2], [-1.64, 6.11, 41.88], [0.5, 7.67, 41.24], [-1.11, 4.06, 40.1], [1.03, 5.62, 39.46], [-1.06, 4.09, 37.13], [1.08, 5.65, 36.49], [1.87, 6.26, 35.35], [-0.77, 6.8, 34.73], [1.72, 6.23, 32.4], [-1.0, 6.95, 32.02], [-0.08, 7.38, 30.93], [-0.96, 4.94, 29.72], [4.82, 5.98, 46.64], [-0.18, 2.29, 45.96], [3.05, 7.12, 44.85], [-1.95, 3.42, 44.2], [3.09, 7.16, 41.88], [-1.9, 3.45, 41.24], [3.62, 5.12, 40.1], [-1.36, 1.4, 39.46], [3.68, 5.15, 37.13], [-1.31, 1.44, 36.49], [-0.53, 2.05, 35.35], [-3.12, 2.52, 34.73], [-0.31, 2.04, 31.97], [-3.05, 2.28, 32.03], [-2.37, 3.03, 30.94], [4.51, 6.0, 29.5], [-2.25, 8.09, 46.64], [-7.25, 4.4, 45.96], [-4.03, 9.23, 44.85], [-9.02, 5.53, 44.2], [-3.98, 9.27, 41.88], [-8.97, 5.56, 41.24], [-3.45, 7.22, 40.1], [-1.31, 8.78, 39.46], [-3.4, 7.26, 37.13], [-1.26, 8.82, 36.49], [-0.47, 9.43, 35.35], [-3.06, 9.95, 34.7], [-7.51, 4.39, 31.92], [-2.86, 10.11, 30.92], [-9.28, 5.37, 29.73], [-2.35, 7.82, 29.5], [-4.64, 3.87, 46.64], [-2.52, 5.45, 45.96], [-6.42, 5.01, 44.85], [-4.29, 6.58, 44.2], [-6.37, 5.05, 41.88], [-4.24, 6.61, 41.24], [1.28, 8.28, 40.1], [-3.7, 4.56, 39.46], [1.34, 8.31, 37.13], [-3.65, 4.6, 36.49], [-2.87, 5.21, 35.35], [-5.46, 5.71, 34.76], [-2.95, 5.09, 32.4], [-4.69, 6.17, 30.68], [-3.98, 5.44, 29.62], [-4.96, 2.91, 29.73]], "largest_force_eV_per_A": 0.057}, "notes_on_the_results": {"warnings": ["The joined cell has rearranged, moving an atom of O in RbO by 1.5 Å, and another search could end elsewhere."]}, "run_times": ["structure search with the learned potential PET-MAD and D3 (260 atoms): 878 s on 16 vCPUs (AMD EPYC).", "r²SCAN+rVV10 potentials and edges of a bulk crystal in our DFT code, 2 runs (4 to 12 atoms): 5 to 7 s each on 16 vCPUs (AMD EPYC).", "HSE06 band edges of a bulk crystal in our DFT code, 2 runs (4 to 12 atoms): 6 to 29 s each on 16 vCPUs (AMD EPYC, Intel Xeon).", "r²SCAN+rVV10 relaxation of a slab in our DFT code, 3 runs (80 to 260 atoms): 32 to 986 s each on 16 vCPUs (AMD EPYC, Intel Xeon).", "r²SCAN+rVV10 single point of a slab in our DFT code, 3 runs (80 to 260 atoms): 49 to 468 s each on 16 vCPUs (AMD EPYC, Intel Xeon)."]}